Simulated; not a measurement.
{"title": "I dissolved in Ru, between its sites and at its vacancies", "series": ["I in elemental metals, at vacancies", "I in elemental metals, between the sites", "Light impurities in Ru, at vacancies", "Light impurities in Ru, between the sites"], "method": "Plane-wave PAW DFT in VASP 6.6.1, in a neutral periodic cell of the ideal crystal, of fixed size, with no spin–orbit coupling. The supercells have no spin, though PBEsol tested the guest's main structures for a moment. The learned potentials PET-OMat-S 1.0 and PET-MAD-S 1.6 proposed structures and shaped the optimiser's steps, and give none of the values. r²SCAN relaxed them with quicker settings: a coarse 3×3×2 k-mesh, a smearing of 0.2 eV, a cutoff of 400 eV, and softer PAW datasets, some with fewer semicore shells. Those also gave the guest's force constants, by central differences with the host held still. Its final energies are single points at 500 eV, with the recommended or harder datasets, on a 6×6×5 mesh in the coarse mesh's density (Harris's energy), extrapolated from a smearing of 0.1 eV to none. For those each structure was given any symmetry that it had within 0.1 Å, and stretched to those datasets' lattice, which was relaxed at 800 eV. r²SCAN+rVV10, PBEsol and RPBE gave single points at those structures on the coarse mesh, stretched to each one's own lattice (for r²SCAN+rVV10 only to first order, by the pressure), and take r²SCAN's correction for the mesh and its force constants. Each relaxed its own gases and elements.", "search": "Each potential relaxed the guest from starts all over the crystal and within 2.8 Å of each vacancy, and shook the lowest forms. r²SCAN screened the unlike low ones by single points, and relaxed the likeliest. A lower form can be missed, and the guest meets no other defect or guest. Twenty random cases were searched again, harder and from another seed but with the same potentials. They gave no lower interstitial, and one trap that was 0.04 eV lower. ", "definitions": "A solution energy is that of putting one guest atom in the crystal, in the lowest form found, and is positive where that costs energy. It's static unless it has the zero-point energies, of the guest and the gas alone. At a vacancy the guest may take the empty site or lie beside it, and the removed atom joins the host. A binding energy is that gained when an interstitial guest meets a vacancy that is already there. A solubility is the guests per host atom in equilibrium with 1 bar of each named gas, for an ideal gas and guests that don't meet. Above about −2 it only says how far the guest's activity must fall for the solution to be dilute, and any compound that the guest forms with the host would cap it. Values at a temperature count the guest's own harmonic vibrations and its equivalent places, but not the host's vibrations, expansion, melting or changes of phase, which can be worth a decade or two. A relaxation volume is the defect's swelling of the crystal at a fixed shape: the rise in the cell's pressure times its volume, over the bulk modulus for an even scaling of the perfect crystal. A free crystal's can differ much where the crystal is anisotropic or its atoms shift under pressure, and a small one even in sign. The strain energy is roughly what the even swelling would release, and hasn't been taken off.", "known_errors": "We found no sound measurement for this sort of guest and host, so these values are unchecked. In tests, a still finer mesh moved solution and binding energies by up to 0.07 eV (6%) in eight cases, harder datasets at 600 eV by up to 0.04 eV (1%) in six, and a self-consistent density moved five solution energies by up to 0.03 eV (1%). Seventeen metals' vacancies were within 3% of a second program's. The fine mesh's own correction can be 0.6 eV (20 to 60%), so the other methods, which borrow it, aren't wholly independent. The cell's size wasn't tested. Relaxation volumes come from the coarse mesh, and were up to 12% off for five interstitials, and probably about 20% for copper's vacancy, though one doubtful test gave 50%.", "doubts": ["Some of these results are doubtful; see the notes after them."], "host": {"name": "Ru", "structure": "hexagonal close-packed", "space_group": "P6_3/mmc (194)", "r²SCAN lattice constants, Å": [2.708, 2.708, 4.268], "r²SCAN bulk modulus, under a uniform stretch with no relaxation, GPa": 339, "supercell": "96 sites, about 11 Å or more from their images"}, "forms": {"as an interstitial": {"solution energy, eV": {"from I₂ gas": {"static": {"r²SCAN": 11.88, "r²SCAN+rVV10": 11.88, "PBEsol": 11.74, "RPBE": 11.44}, "with zero-point energies": {"r²SCAN": 11.91, "r²SCAN+rVV10": 11.91, "PBEsol": 11.77, "RPBE": 11.47}}, "from HI, leaving H₂": {"static": {"r²SCAN": 11.96, "r²SCAN+rVV10": 11.94, "PBEsol": 11.82, "RPBE": 11.48}, "with zero-point energies": {"r²SCAN": 11.98, "r²SCAN+rVV10": 11.97, "PBEsol": 11.85, "RPBE": 11.51}}}, "agreement": "r²SCAN, r²SCAN+rVV10, PBEsol and RPBE put the static solution energy from I₂ gas from 11.44 to 11.88 eV, a spread of 4% of r²SCAN's value.", "log₁₀ of the solubility in this form": {"under I₂": {"100 °C": {"r²SCAN": -165.0, "r²SCAN+rVV10": -165.0, "PBEsol": -163.1, "RPBE": -159.2}, "400 °C": {"r²SCAN": -93.2, "r²SCAN+rVV10": -93.2, "PBEsol": -92.2, "RPBE": -90.0}, "800 °C": {"r²SCAN": -59.9, "r²SCAN+rVV10": -59.9, "PBEsol": -59.3, "RPBE": -57.9}}, "under HI and H₂": {"100 °C": {"r²SCAN": -166.7, "r²SCAN+rVV10": -166.5, "PBEsol": -164.9, "RPBE": -160.4}, "400 °C": {"r²SCAN": -94.4, "r²SCAN+rVV10": -94.3, "PBEsol": -93.4, "RPBE": -90.9}, "800 °C": {"r²SCAN": -60.8, "r²SCAN+rVV10": -60.7, "PBEsol": -60.2, "RPBE": -58.6}}}, "r²SCAN's lowest form": {"form": "The guest is on a site of Ru, 0.6 Å from its centre. Site with no atom of its own within 0.7 Å: Ru (3.2 Å from the guest). An atom of Ru (2.3 Å from the guest) lies off the sites, or shares one. An atom of Ru (4.2 Å from the guest) lies off the sites, or shares one.", "guest's nearest atoms' distances, Å": {"Ru": [2.33, 2.38, 2.46, 2.51, 2.61, 2.64, 2.72, 2.98, 3.0, 3.02]}, "guest's Bader charge, e": 0.22, "guest's Bader volume, Å³": 15.6, "quanta of the guest's vibrations, meV": [18, 22, 36], "relaxation volume, Å³": 33.8, "strain energy of the fixed cell, eV": 0.94, "atoms around the guest (x y z from it, Å)": "Ru -1.41 0.12 1.86; Ru 1.17 0.94 -1.85; Ru -0.36 -1.66 -1.78; Ru 2.46 0.04 0.50; Ru -1.76 0.86 -1.73; Ru 1.04 -2.38 0.48; Ru 1.03 2.47 0.49; Ru -1.75 -2.36 0.50; Ru 1.04 0.86 2.68; Ru -1.72 2.44 0.46; Ru -0.28 -1.72 2.76; Ru -3.25 -0.01 0.35; Ru 2.37 -1.52 -1.67"}, "other low forms": [{"static energy over that form, eV": {"r²SCAN": 0.04, "r²SCAN+rVV10": 0.04, "PBEsol": 0.08, "RPBE": 0.06}, "in r²SCAN": {"form": "The guest lies 0.72 Å from the nearest site, which is one of Ru. Site with no atom of its own within 0.7 Å: Ru (0.7 Å from the guest). An atom of Ru (2.3 Å from the guest) lies off the sites, or shares one.", "guest's nearest atoms' distances, Å": {"Ru": [2.29, 2.33, 2.48, 2.48, 2.59, 2.59, 2.85, 2.85]}, "guest's Bader charge, e": 0.25, "guest's Bader volume, Å³": 15.4, "quanta of the guest's vibrations, meV": [17, 23, 40], "relaxation volume, Å³": 34.0, "strain energy of the fixed cell, eV": 0.94, "atoms around the guest (x y z from it, Å)": "Ru 1.01 -0.58 1.97; Ru -1.31 0.76 -1.77; Ru 1.76 0.67 -1.61; Ru 0.30 -1.86 -1.61; Ru -2.50 -0.19 0.64; Ru -1.09 2.26 0.64; Ru 1.69 2.21 0.64; Ru -1.06 -2.57 0.64; Ru -1.12 0.65 2.83; Ru 3.14 -0.19 0.58; Ru 1.74 -2.62 0.58; Ru 0.29 2.96 -1.52; Ru -2.42 -1.74 -1.52"}}]}, "at a vacancy": {"lone vacancy's formation energy, eV": {"r²SCAN": 2.8, "r²SCAN+rVV10": 2.97, "PBEsol": 3.03, "RPBE": 2.64}, "solution energy, with the making of the vacancy, eV": {"from I₂ gas": {"static": {"r²SCAN": 3.77, "r²SCAN+rVV10": 3.54, "PBEsol": 3.19, "RPBE": 3.85}, "with zero-point energies": {"r²SCAN": 3.79, "r²SCAN+rVV10": 3.55, "PBEsol": 3.21, "RPBE": 3.87}}, "from HI, leaving H₂": {"static": {"r²SCAN": 3.85, "r²SCAN+rVV10": 3.6, "PBEsol": 3.28, "RPBE": 3.89}, "with zero-point energies": {"r²SCAN": 3.86, "r²SCAN+rVV10": 3.62, "PBEsol": 3.3, "RPBE": 3.91}}}, "binding energy, eV": {"static": {"r²SCAN": 10.91, "r²SCAN+rVV10": 11.31, "PBEsol": 11.58, "RPBE": 10.23}, "with zero-point energies": {"r²SCAN": 10.92, "r²SCAN+rVV10": 11.32, "PBEsol": 11.59, "RPBE": 10.24}}, "agreement": "r²SCAN, r²SCAN+rVV10, PBEsol and RPBE put the static binding energy from 10.23 to 11.58 eV, a spread of 12% of r²SCAN's value.", "log₁₀ of the vacancies per host atom that would trap half of the guests": {"100 °C": {"r²SCAN": -146.7, "r²SCAN+rVV10": -152.1, "PBEsol": -155.8, "RPBE": -137.5}, "400 °C": {"r²SCAN": -81.0, "r²SCAN+rVV10": -84.0, "PBEsol": -86.1, "RPBE": -75.9}, "800 °C": {"r²SCAN": -50.6, "r²SCAN+rVV10": -52.4, "PBEsol": -53.7, "RPBE": -47.4}}, "log₁₀ of the solubility in this form, with vacancies in equilibrium": {"under I₂": {"100 °C": {"r²SCAN": -56.1, "r²SCAN+rVV10": -52.9, "PBEsol": -48.3, "RPBE": -57.2}, "400 °C": {"r²SCAN": -33.2, "r²SCAN+rVV10": -31.4, "PBEsol": -28.9, "RPBE": -33.8}, "800 °C": {"r²SCAN": -22.5, "r²SCAN+rVV10": -21.4, "PBEsol": -19.8, "RPBE": -22.9}}, "under HI and H₂": {"100 °C": {"r²SCAN": -57.8, "r²SCAN+rVV10": -54.5, "PBEsol": -50.1, "RPBE": -58.4}, "400 °C": {"r²SCAN": -34.3, "r²SCAN+rVV10": -32.5, "PBEsol": -30.1, "RPBE": -34.7}, "800 °C": {"r²SCAN": -23.4, "r²SCAN+rVV10": -22.2, "PBEsol": -20.7, "RPBE": -23.6}}}, "in r²SCAN": {"form": "The guest is on a site of Ru, 0.0 Å from its centre.", "guest's nearest atoms' distances, Å": {"Ru": [2.71, 2.71, 2.71, 2.71, 2.71, 2.71, 2.78, 2.78, 2.78, 2.78, 2.78, 2.78]}, "guest's Bader charge, e": 0.05, "guest's Bader volume, Å³": 17.0, "quanta of the guest's vibrations, meV": [16, 16, 17], "relaxation volume, Å³": 7.2, "strain energy of the fixed cell, eV": 0.04, "atoms around the guest (x y z from it, Å)": "Ru 1.39 -0.80 2.19; Ru -1.39 -0.80 2.19; Ru 0.00 1.60 2.19; Ru 1.39 -0.80 -2.19; Ru -1.39 -0.80 -2.19; Ru 0.00 1.60 -2.19; Ru 2.78 0.01 0.00; Ru -2.78 0.01 0.00; Ru -1.40 2.40 0.00; Ru 1.40 2.40 0.00; Ru 1.38 -2.42 0.00; Ru -1.38 -2.42 0.00"}}}, "notes_on_the_results": {"doubts": ["The fixed cell holds 0.94 eV of strain with the lowest interstitial, and in a larger one its energy would probably be lower by half of that or more.", "With the final settings the lowest interstitial has forces of up to 2.12 eV/Å, so its energy may be off by about 0.08 eV."]}, "run_times": ["a perfect crystal, relaxed in r²SCAN in VASP, 3 runs (2 atoms): 57 to 216 s each on 32 vCPUs (AMD EPYC, Intel Xeon).", "a perfect crystal, relaxed in PBEsol in VASP, 2 runs (2 atoms): 61 to 92 s each on 32 vCPUs (AMD EPYC).", "a perfect crystal, relaxed in RPBE in VASP, 2 runs (2 atoms): 104 to 131 s each on 32 vCPUs (AMD EPYC).", "a perfect crystal, relaxed in r²SCAN+rVV10 in VASP, 2 runs (2 atoms): 146 to 169 s each on 32 vCPUs (AMD EPYC, Intel Xeon).", "a reference gas, relaxed in r²SCAN in VASP, with its vibrations, 3 runs (2 atoms): 191 to 381 s each on 16 vCPUs (AMD EPYC, Intel Xeon).", "a reference gas, relaxed in PBEsol in VASP, with its vibrations, 3 runs (2 atoms): 65 to 195 s each on 16 vCPUs (AMD EPYC).", "a reference gas, relaxed in RPBE in VASP, with its vibrations, 3 runs (2 atoms): 65 to 102 s each on 16 vCPUs (AMD EPYC).", "a reference gas, relaxed in r²SCAN+rVV10 in VASP, with its vibrations, 3 runs (2 atoms): 435 to 550 s each on 16 vCPUs (AMD EPYC, Intel Xeon).", "single points in r²SCAN and r²SCAN+rVV10 in VASP, with Bader charges by critic2, and r²SCAN's levels on the fine mesh, 10 runs (95 to 97 atoms): 4,371 to 16,045 s each on 32 vCPUs (AMD EPYC, Intel Xeon).", "a PBEsol single point in VASP, on the coarse mesh, 10 runs (95 to 97 atoms): 1,315 to 2,908 s each on 16 vCPUs (AMD EPYC, Intel Xeon).", "a RPBE single point in VASP, on the coarse mesh, 10 runs (95 to 97 atoms): 1,554 to 3,508 s each on 16 vCPUs (AMD EPYC, Intel Xeon).", "a search for forms and paths with the learned potential PET-OMat-S 1.0, which only proposes structures (97 atoms): 2,030 s on 8 vCPUs (AMD EPYC).", "a search for forms and paths with the learned potential PET-MAD-S 1.6, which only proposes structures (97 atoms): 8,722 s on 8 vCPUs (AMD EPYC).", "the choice of the next runs, with any further paths from the learned potential PET-OMat-S 1.0, 10 runs: 3 to 179 s each on 4 vCPUs (AMD EPYC, Intel Xeon).", "a r²SCAN single point in VASP, to screen a proposed structure, 59 runs (97 atoms): 898 to 3,346 s each on 16 vCPUs (AMD EPYC, Intel Xeon).", "a r²SCAN relaxation in VASP, with the guest's force constants, 4 runs (96 to 97 atoms): 3,602 to 7,394 s each on 32 vCPUs (AMD EPYC, Intel Xeon).", "a r²SCAN search for a saddle in VASP, with the guest's force constants and a descent to its ends, 10 runs (97 atoms): 4,419 to 16,114 s each on 32 vCPUs (AMD EPYC, Intel Xeon).", "a r²SCAN search for a saddle in VASP, from an elastic band, with the guest's force constants and a descent to its ends, 2 runs (97 atoms): 30,610 to 32,132 s each on 32 vCPUs (Intel Xeon).", "PBEsol single points in VASP, with and without spin, 3 runs (96 to 97 atoms): 2,418 to 3,780 s each on 16 vCPUs (AMD EPYC, Intel Xeon).", "a search for single sites' forms with the learned potential PET-MAD-S 1.6, which only proposes structures (95 atoms): 190 s on 4 vCPUs (AMD EPYC).", "a search for single sites' forms with the learned potential PET-OMat-S 1.0, which only proposes structures (95 atoms): 109 s on 4 vCPUs (AMD EPYC).", "a r²SCAN relaxation in VASP (95 atoms): 1,667 s on 32 vCPUs (AMD EPYC).", "a search for the guest's forms at a vacancy with the learned potential PET-OMat-S 1.0, which only proposes structures (96 atoms): 79 s on 8 vCPUs (Intel Xeon).", "a search for the guest's forms at a vacancy with the learned potential PET-MAD-S 1.6, which only proposes structures (96 atoms): 225 s on 8 vCPUs (AMD EPYC)."]}